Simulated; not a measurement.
{"series": "Wet etching by H₃O⁺ (hydrolysis), with 3 further water molecules: Si–CH₃, with OH or OSiH₃ on the centre", "what_changes": "the number of OSiH₃ groups on the centre", "about": "These values are gathered from the members' own records, and the series may have further members that aren't given here. A pair of members is compared in the methods that have both. The methods disagree on it if two put it in opposite orders, each by more than any stated margin, and it's otherwise too close to tell if one is within that margin. Signs are counted likewise. A percentage is null where the mean size is within the margin. Agreement between methods doesn't show that they're right.", "quantities": [{"quantity": "the free-energy barrier at 25 °C, in kJ/mol, as the largest rise from the separate reactants, their complex or an intermediate", "methods_and_checks": ["Each cluster is a free molecule, whose name gives the bond that breaks after a dash, or as atoms 1 and 2 of its SMILES, and one step's rate isn't a film's etch rate. The functionals' values are def2-TZVPD single points by PySCF 2.15.1, in SMD water unless another continuum is named, on B3LYP-D4's structures, which a learned potential proposed, and with B3LYP-D4's vibrations. Any CCSD(T) is Psi4 1.11's DLPNO, with MP2's correction to the basis limit and ωB97M-V's solvation. The separate reactants are the cluster alone, and the etchant with its waters, each at 1 mol/L but for water, which is pure. Every method's barrier is along the path whose top is the lowest found by ωB97M-V, though it may start from a minimum beside that path, and every method's highest free energy is on that same path, which needn't be the lowest by the other methods. These calculations missed their check against measurements. ωB97M-V's barriers are 13 kJ/mol (17%) off on average for molecules in water, and order 49 of 53 clearly different pairs rightly, but its differences are about as far off as the measured ones are large. Against films' etch rates it's 27 kJ/mol (30%) off for Si, Ge and their compounds, and 44 (54%) too low for metals' oxides. It orders only 24 of 35 clear pairs of films rightly, and wrongly makes nitride faster than silica in dilute HF, and Ge slower than Si in H₂O₂.", "H₃O⁺ has to stay beside the bond, and one of its own few waters attacks, so its barrier is probably higher than in a bath. ", "Water's own path also runs in such a bath, so a barrier above water's doesn't mean that this etchant slows the step."], "members": [{"member": "Si(OH)₃–CH₃", "note": "Dissociative.", "PBE0-D3(BJ)": 168.1, "r²SCAN-D4": 159.2, "LC-ωPBE-D3(BJ)": 179.9, "CCSD(T)": 185.5, "ωB97M-V in C-PCM": 173.4}, {"member": "Si(OSiH₃)(OH)₂–CH₃", "note": "Dissociative.", "PBE0-D3(BJ)": 168.3, "r²SCAN-D4": 160.3, "LC-ωPBE-D3(BJ)": 179.6, "CCSD(T)": 185.1, "ωB97M-V in C-PCM": 174.2}, {"member": "Si(OSiH₃)₂(OH)–CH₃", "note": "Dissociative.", "PBE0-D3(BJ)": 185.7, "r²SCAN-D4": 177.8, "LC-ωPBE-D3(BJ)": 194.2, "ωB97M-V in C-PCM": 193.2}, {"member": "Si(OSiH₃)₃–CH₃", "note": "Direct.", "PBE0-D3(BJ)": 200.9, "r²SCAN-D4": 191.1, "LC-ωPBE-D3(BJ)": 201.2, "CCSD(T)": 210.0, "ωB97M-V in C-PCM": 197.9}]}, {"quantity": "the path's highest free energy above the separate reactants at 25 °C, in kJ/mol", "methods_and_checks": ["Each cluster is a free molecule, whose name gives the bond that breaks after a dash, or as atoms 1 and 2 of its SMILES, and one step's rate isn't a film's etch rate. The functionals' values are def2-TZVPD single points by PySCF 2.15.1, in SMD water unless another continuum is named, on B3LYP-D4's structures, which a learned potential proposed, and with B3LYP-D4's vibrations. Any CCSD(T) is Psi4 1.11's DLPNO, with MP2's correction to the basis limit and ωB97M-V's solvation. The separate reactants are the cluster alone, and the etchant with its waters, each at 1 mol/L but for water, which is pure. Every method's barrier is along the path whose top is the lowest found by ωB97M-V, though it may start from a minimum beside that path, and every method's highest free energy is on that same path, which needn't be the lowest by the other methods. These calculations missed their check against measurements. ωB97M-V's barriers are 13 kJ/mol (17%) off on average for molecules in water, and order 49 of 53 clearly different pairs rightly, but its differences are about as far off as the measured ones are large. Against films' etch rates it's 27 kJ/mol (30%) off for Si, Ge and their compounds, and 44 (54%) too low for metals' oxides. It orders only 24 of 35 clear pairs of films rightly, and wrongly makes nitride faster than silica in dilute HF, and Ge slower than Si in H₂O₂.", "H₃O⁺ has to stay beside the bond, and one of its own few waters attacks, so its barrier is probably higher than in a bath. ", "Water's own path also runs in such a bath, so a barrier above water's doesn't mean that this etchant slows the step."], "members": [{"member": "Si(OH)₃–CH₃", "PBE0-D3(BJ)": 168.1, "r²SCAN-D4": 159.2, "LC-ωPBE-D3(BJ)": 179.9, "CCSD(T)": 185.5, "ωB97M-V in C-PCM": 173.4}, {"member": "Si(OSiH₃)(OH)₂–CH₃", "PBE0-D3(BJ)": 168.3, "r²SCAN-D4": 160.3, "LC-ωPBE-D3(BJ)": 179.6, "CCSD(T)": 185.1, "ωB97M-V in C-PCM": 174.2}, {"member": "Si(OSiH₃)₂(OH)–CH₃", "PBE0-D3(BJ)": 185.7, "r²SCAN-D4": 177.8, "LC-ωPBE-D3(BJ)": 194.2, "ωB97M-V in C-PCM": 193.2}, {"member": "Si(OSiH₃)₃–CH₃", "PBE0-D3(BJ)": 200.9, "r²SCAN-D4": 191.1, "LC-ωPBE-D3(BJ)": 201.2, "CCSD(T)": 210.0, "ωB97M-V in C-PCM": 197.9}]}]}